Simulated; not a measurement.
{"material": "P6₃/mmc PtSb(10-10) on Cmce Bi₂TeO₆(110)", "family": "metals on semiconductors and insulators", "design": {"substrate": "Bi2TeO6", "film": "PtSb", "fit": 1}, "method": "One abrupt interface between two stoichiometric slabs in vacuum, at 0 K, with the film strained to the substrate. Indices are on the axes of each space group's standard setting. Each crystal was relaxed beforehand in r²SCAN+rVV10 in VASP. The learned potential PET-MAD ranked its faces and endings, and with D3 chose the arrangement, and but for magnetic metals and some other magnets set the film's thinning and inner displacements and each slab's far face, which DFT holds as they are. r²SCAN+rVV10 in our DFT code (PAW, 480 eV, dipole correction) relaxed up to 6 Å on each side of the interface, and the same atoms of each slab alone, for up to three pairs of endings. The values are those of the pair with the highest work of separation less the cost of its two cuts, which is the potential's less what the bare slabs gain in DFT. Band edges are those of the unstrained bulk crystals in HSE06, plus any spin–orbit shift from r²SCAN in VASP, lined up by the atoms' potentials in each slab's middle, and followed to the interface along any field there.", "check_against_measurements": {"summary": "The barriers were compared with published measurements on 249 pairs, whatever face was measured and with a pair's two barriers related by its measured gap, and were 0.45 eV off for electrons and 0.53 for holes (root mean square), with the largest misses on wide gaps. Their differences between two substrates under one metal beat predicting none, though for electrons only narrowly without the gaps of over 5 eV, but those between two metals on one substrate didn't: they were 0.44 eV off against 0.38, though 70% of those measured at 0.2 eV or more had the right sign. The works were compared with those of 62 pairs, mostly from liquid drops on ceramics or glass and then raised by 28% (the median by which the solid metals' calculated surface energies exceed their liquids' measured surface tensions), and were 0.76 J/m² too high on average, most of all on nitrides, SiC and diamond, and their differences were worse than predicting none (1.04 against 0.54 J/m²). The dipole is unchecked. Where two metals' barriers were calculated to differ by 0.65 eV or more, the measured difference was typically a third of that, so a ranking of metals is the calculation's, and may not hold in real contacts. The 25 electron barriers that were calculated at 0.6 eV or less, with 1.5 eV or more for holes, were 0.5 eV too low on average. About a fifth of the library was added after this comparison: most of its magnets, ordered alloys and semimetals, every crystal of over 24 atoms, and those with Pr, Nd or a noble gas. Eleven electron barriers with those metals, seven of them Cr's, were then 0.77 eV off, or 0.43 without Cr on BN, which was 2.2 eV too low. Three more were stopped unfinished.", "properties": {"electron barrier": {"bar": "missed, with an error in a change of substrate of 0.63 eV, against a bar of 0.40 and 1.31 for predicting no change", "least_change_taken_as_resolved": "0.65 eV"}, "hole barrier": {"bar": "missed, with an error in a change of substrate of 0.80 eV, against a bar of 0.40 and 1.71 for predicting no change", "least_change_taken_as_resolved": "0.8 eV"}}, "failed": {"a barrier's change between two metals on one substrate": "an error of 0.44 eV, against a bar of 0.40 and 0.38 for predicting no change", "work of separation": "an error in a change of 1.04 J/m², against a bar of 0.45 and 0.54 for predicting no change"}}, "known_limit": "Against measurements of liquid metals on crystals with a gap, this method's works of separation did worse than predicting no change. They are those of ideal, clean faces, and can be many times the measured ones, above all on diamond, SiC and nitrides. Our DFT code often warns that a k-mesh, which is shifted off Γ, lacks the crystal's symmetry. For 107 bulk crystals with that warning, the HSE06 gaps were within 0.1 eV of VASP's. Its effect on the slabs is untested.", "warnings": ["Nothing tests how far the two crystals would react in time, or whether this interface could be grown. Other faces, endings or oxygen contents can give very different values."], "caution": "Some of these results are doubtful; see the notes after them.", "substrate": {"formula": "Bi2TeO6", "space_group": "Cmce", "lattice_lengths_A": [5.362, 16.491, 5.373], "face": "(110)", "cells_in_the_ending": 1, "outer_planes_before_relaxing": "BiO, O at 0.6 Å, TeO₂ at 1.1 Å, O at 1.7 Å (the cut goes through a plane of BiO₂, and leaves it partly filled, with BiO)", "on_the_relaxed_bare_face": "each element's outermost atom lies at a depth of 0.0 Å for O, 1.0 Å for Bi and 1.6 Å for Te", "hse06_gap_eV": 2.97, "r2scan_rvv10_gap_without_spin_orbit_coupling_eV": 2.15, "spin_orbit_coupling_included": true, "bare_ionisation_energy_eV": 7.63, "bare_electron_affinity_eV": 4.66}, "film": {"formula": "PtSb", "space_group": "P6_3/mmc", "lattice_lengths_A": [4.16, 4.16, 5.52], "face": "(10-10)", "cells_in_the_ending": 1, "outer_planes_before_relaxing": "Sb, Pt₂ at 1.2 Å, Sb at 2.4 Å", "on_the_relaxed_bare_face": "each element's outermost atom lies at a depth of 0.0 Å for Sb and 1.2 Å for Pt", "note": "The lattice lengths are the unstrained crystal's, and the bare levels the strained film's.", "bare_work_function_eV": 4.64}, "fit": "2 cells of PtSb(10-10) on 1 of Bi₂TeO₆(110), with [0001] along [001], in 46.6 Å² and 104 atoms; the film is strained by +4.2% and −2.7% in the plane and −0.7% along its normal", "values": {"electron_barrier_eV": 0.43, "hole_barrier_eV": 2.54, "work_of_separation_J_per_m2": 1.07, "shortest_distance_across_A": 1.97, "interface_dipole_eV": -0.45}, "standard_errors": {}, "definitions": {"electron_barrier_eV": "The substrate's conduction edge less the Fermi level.", "hole_barrier_eV": "The Fermi level less the substrate's valence edge.", "work_of_separation_J_per_m2": "The energy to part the interface into two relaxed slabs, with the film still strained.", "shortest_distance_across_A": "The shortest distance between an atom of the substrate and one of the film.", "interface_dipole_eV": "How far joining raises the film's levels against the substrate's, from where a common vacuum level puts them."}, "search": ["the learned potential PET-MAD, with D3's dispersion, relaxed 30 placings of 3 pairs of endings, and has a work of separation of 1.13 J/m² for this one", "Bi₂TeO₆ ends, before relaxing and in one cell of its face, in BiO, O at 0.6 Å, TeO₂ at 1.1 Å, O at 1.7 Å (the cut goes through a plane of BiO₂, and leaves it partly filled, with BiO)", "PtSb ends, before relaxing and in one cell of its face, in Sb, Pt₂ at 1.2 Å, Sb at 2.4 Å"], "other_endings": ["in the same DFT with Bi₂TeO₆ ending in O, Bi at 0.5 Å, O at 0.8 Å, TeO₂ at 1.4 Å (the cut goes through a plane of BiO₂, and leaves it partly filled, with O), which ranks 0.08 J/m² behind: electron barrier 0.41 eV, hole barrier 2.56 eV, dipole +0.10 eV and work of separation 0.99 J/m², with a bare ionisation energy of 7.10 eV for Bi₂TeO₆ and Sb–O nearest across (its joined cell's furthest atom, of Sb, moved 1.20 Å; less sure, for the start of a reaction or of mixing)", "in the same DFT with Bi₂TeO₆ ending in Bi, O at 0.5 Å, O at 1.1 Å, TeO₂ at 1.7 Å (the cut goes through a plane of BiO₂, and leaves it partly filled, with O), which ranks 0.33 J/m² behind: electron barrier 1.01 eV, hole barrier 1.96 eV, dipole +0.18 eV and work of separation 0.82 J/m², with a bare ionisation energy of 6.42 eV for Bi₂TeO₆ and Sb–O nearest across (its joined cell's furthest atom, of Bi, moved 0.85 Å; less sure, for a rearranged bare slab)"], "bonding": "shortest distance across 1.97 Å (Sb–O, the film's atom first); contacts within 1.17 times their covalent radii and 0.7 Å of both atoms' shortest: Sb–O 6.4 per nm² at 1.97–2.05 Å, Pt–Bi 2.1 per nm² at 2.83 Å", "structure": {"cell_A": [[5.373, 0.0, 0.0], [0.0, 8.67, 0.0], [0.0, 0.0, 48.0]], "symbols": "O Bi O O Te O O Bi O O Bi O O Te O O Bi O O Bi O O Te O O Bi O O Bi O O Te O O Bi O O Bi O O Te O O Bi O O Bi O O Te O O Bi O O Bi O O Te O O Bi O O Bi O O Te O O Bi O Sb Pt Pt Sb Sb Pt Pt Sb Sb Pt Pt Sb Sb Pt Pt Sb Sb Pt Pt Sb Sb Pt Pt Sb Sb Pt Pt Sb Sb Pt Pt Sb", "substrate_atoms": 72, "positions_from_the_learned_potential_A": [[2.07, 2.26, 6.77], [0.2, 5.5, 7.76], [2.38, 4.64, 8.11], [4.2, 7.06, 8.34], [2.68, 2.77, 8.39], [1.41, 7.13, 8.24], [3.1, 1.07, 9.09], [5.36, 0.05, 9.1], [4.46, 3.38, 9.0], [1.54, 2.81, 9.94], [2.73, 6.43, 9.85], [0.32, 5.34, 10.05], [4.08, 8.05, 10.82], [5.36, 3.63, 10.81], [1.33, 8.02, 10.8], [4.96, 1.91, 11.4], [2.76, 0.97, 11.62], [3.84, 4.43, 11.73], [1.14, 3.81, 12.34], [0.07, 7.27, 12.52], [2.29, 6.26, 12.81], [4.03, 0.21, 13.37], [2.69, 4.53, 13.37], [1.34, 0.17, 13.38], [3.08, 2.79, 13.94], [5.32, 1.83, 14.25], [4.03, 5.36, 14.51], [1.34, 4.52, 14.79], [2.63, 8.05, 15.05], [0.39, 7.09, 15.36], [4.03, 1.04, 15.92], [0.0, 5.35, 15.92], [1.34, 1.0, 15.93], [4.98, 3.62, 16.49], [2.74, 2.66, 16.8], [4.03, 6.19, 17.06], [1.34, 5.35, 17.34], [0.05, 0.21, 17.6], [2.29, 7.92, 17.91], [4.03, 1.87, 18.47], [2.69, 6.18, 18.47], [1.34, 1.83, 18.48], [3.08, 4.45, 19.04], [5.32, 3.49, 19.35], [4.03, 7.02, 19.61], [1.34, 6.18, 19.88], [2.63, 1.04, 20.15], [0.39, 0.07, 20.46], [4.03, 2.7, 21.02], [0.0, 7.01, 21.02], [1.34, 2.66, 21.03], [4.98, 5.28, 21.59], [2.74, 4.28, 21.83], [3.82, 7.78, 22.02], [1.16, 7.09, 22.62], [0.04, 1.86, 22.75], [2.32, 0.96, 23.22], [4.04, 3.54, 23.63], [2.73, 7.82, 23.62], [1.36, 3.52, 23.53], [3.11, 5.99, 24.08], [5.35, 5.22, 24.22], [4.38, 8.48, 24.43], [1.63, 7.79, 25.21], [2.49, 2.57, 25.19], [0.37, 1.75, 25.36], [3.89, 4.14, 26.84], [5.28, 0.01, 26.16], [1.26, 4.31, 26.19], [4.85, 6.68, 26.35], [2.83, 6.05, 26.78], [3.43, 0.63, 26.84], [4.11, 2.3, 41.23], [2.76, 4.46, 40.1], [0.07, 4.47, 40.09], [1.42, 6.63, 39.09], [4.1, 4.47, 37.75], [2.76, 6.63, 36.63], [0.08, 6.64, 36.63], [1.42, 4.47, 35.49], [4.11, 2.3, 34.23], [2.75, 4.49, 33.18], [0.06, 4.48, 32.99], [1.45, 6.61, 31.9], [3.89, 4.54, 30.74], [3.18, 2.19, 29.89], [0.42, 2.0, 29.41], [0.2, 4.09, 27.88], [4.11, 6.63, 41.23], [2.76, 0.13, 40.1], [0.07, 0.13, 40.09], [1.42, 2.3, 39.09], [4.1, 0.13, 37.75], [2.76, 2.3, 36.63], [0.08, 2.3, 36.63], [1.42, 0.13, 35.49], [4.11, 6.64, 34.23], [2.82, 0.15, 33.02], [0.13, 0.09, 33.13], [1.43, 2.28, 31.91], [4.51, 8.61, 30.6], [2.83, 6.71, 29.57], [0.18, 6.21, 29.51], [2.17, 0.31, 28.4]], "relaxed_positions_A": [[2.07, 2.26, 6.77], [0.2, 5.5, 7.76], [2.38, 4.64, 8.11], [4.2, 7.06, 8.34], [2.68, 2.77, 8.39], [1.41, 7.13, 8.24], [3.1, 1.07, 9.09], [5.36, 0.05, 9.1], [4.46, 3.38, 9.0], [1.54, 2.81, 9.94], [2.73, 6.43, 9.85], [0.32, 5.34, 10.05], [4.08, 8.05, 10.82], [5.36, 3.63, 10.81], [1.33, 8.02, 10.8], [4.96, 1.91, 11.4], [2.76, 0.97, 11.62], [3.84, 4.43, 11.73], [1.14, 3.81, 12.34], [0.07, 7.27, 12.52], [2.29, 6.26, 12.81], [4.03, 0.21, 13.37], [2.69, 4.53, 13.37], [1.34, 0.17, 13.38], [3.08, 2.79, 13.94], [5.32, 1.83, 14.25], [4.03, 5.36, 14.51], [1.34, 4.52, 14.79], [2.63, 8.05, 15.05], [0.39, 7.09, 15.36], [4.03, 1.04, 15.92], [0.0, 5.35, 15.92], [1.34, 1.0, 15.93], [4.98, 3.62, 16.49], [2.74, 2.66, 16.8], [4.03, 6.19, 17.06], [1.34, 5.35, 17.34], [0.05, 0.21, 17.6], [2.29, 7.92, 17.91], [4.03, 1.87, 18.47], [2.69, 6.18, 18.47], [1.34, 1.83, 18.48], [3.08, 4.45, 19.04], [5.32, 3.49, 19.35], [4.03, 7.02, 19.61], [1.34, 6.18, 19.88], [2.63, 1.04, 20.15], [0.39, 0.07, 20.46], [4.03, 2.7, 21.02], [0.0, 7.01, 21.02], [1.34, 2.66, 21.03], [4.98, 5.28, 21.59], [2.74, 4.27, 21.89], [3.82, 7.8, 21.99], [1.16, 7.1, 22.59], [0.04, 1.86, 22.77], [2.33, 0.92, 23.2], [4.05, 3.52, 23.64], [2.74, 7.79, 23.59], [1.38, 3.49, 23.55], [3.13, 5.96, 23.94], [5.34, 5.23, 24.26], [4.39, 8.44, 24.41], [1.68, 7.71, 25.18], [2.47, 2.55, 25.23], [0.39, 1.68, 25.34], [3.85, 4.09, 26.88], [5.26, -0.05, 26.15], [1.21, 4.26, 26.2], [4.78, 6.61, 26.24], [2.81, 6.02, 26.86], [3.48, 0.59, 26.85], [4.12, 2.3, 41.29], [2.78, 4.46, 40.15], [0.09, 4.47, 40.15], [1.44, 6.63, 39.15], [4.12, 4.47, 37.81], [2.77, 6.64, 36.68], [0.09, 6.64, 36.68], [1.43, 4.47, 35.54], [4.12, 2.3, 34.29], [2.78, 4.49, 33.27], [0.1, 4.5, 33.0], [1.48, 6.62, 31.91], [3.92, 4.58, 30.79], [3.2, 2.23, 29.94], [0.44, 2.0, 29.48], [0.16, 4.04, 27.91], [4.12, 6.64, 41.29], [2.78, 0.13, 40.15], [0.09, 0.13, 40.15], [1.44, 2.3, 39.15], [4.12, 0.13, 37.81], [2.77, 2.3, 36.68], [0.09, 2.3, 36.68], [1.43, 0.14, 35.54], [4.12, 6.64, 34.29], [2.85, 0.14, 33.05], [0.16, 0.11, 33.19], [1.45, 2.3, 31.96], [4.52, 8.62, 30.65], [2.87, 6.74, 29.6], [0.21, 6.2, 29.49], [2.21, 0.35, 28.44]], "largest_force_eV_per_A": 0.054}, "notes_on_the_results": {"warnings": ["Bi₂TeO₆'s bare levels, and so the dipole, are those of its partly filled plane, and may be far from a real surface's. So may the line-up, where the crystals hardly bond.", "The joined cell has rearranged, moving an atom of Sb in PtSb by 1.4 Å, and another search could end elsewhere."]}, "run_times": ["structure search with the learned potential PET-MAD and D3 (104 atoms): 635 s on 16 vCPUs (AMD EPYC).", "r²SCAN+rVV10 potentials and edges of a bulk crystal in our DFT code (18 atoms): 8 s on 16 vCPUs (AMD EPYC).", "HSE06 band edges of a bulk crystal in our DFT code (18 atoms): 26 s on 16 vCPUs (Intel Xeon).", "r²SCAN+rVV10 relaxation of a slab in our DFT code, 8 runs (32 to 104 atoms): 30 to 967 s each on 16 vCPUs (AMD EPYC, Intel Xeon).", "r²SCAN+rVV10 single point of a slab in our DFT code, 7 runs (32 to 104 atoms): 49 to 461 s each on 16 vCPUs (Intel Xeon)."]}